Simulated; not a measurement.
{"film": "amorphous In–Ga oxide (In:Ga = 1:2)", "defect": "an added N₂ molecule", "series": "N₂ molecules in amorphous In–Ga oxide (In:Ga = 1:2), from site to site", "method": "Plane-wave PAW DFT in our DFT code, at the one k-point (¼, ¼, ¼) and at the film's own fixed lattice. r²SCAN found the structures, with the middle of a smooth cutoff at 330 eV in the searches and then at 540 eV. HSE06, DD-PBE0 and HISS are single points at those structures, at 510 eV. DD-PBE0 has 1/ε∞ = 0.284 of exact exchange, by the film's calculated ε∞, and HISS is a double range-separated hybrid. An even number of electrons was relaxed without spin, and then tested for a lower magnetic state in r²SCAN, but not in the hybrids. \"HSE06, relaxed\" is no single point, but has each structure converged again in HSE06. At each charge DFT relaxed starting structures about the site. Where a first round of those gave a form of the wanted sort, with an even number of electrons, a learned potential proposed more. The lowest form of that sort was taken, which needn't be the lowest in the cell. Where hops were searched, it then settled, step by step, into any lower minimum that it reaches with its charge kept, either over less than 0.2 eV or, if that minimum is no hop away, by a way no higher than its lowest hop. The film wasn't annealed about it. Only whole, neutral N₂ was searched. The first starts lay within about 3.5 Å of the chosen O, and were followed wherever they relaxed to. No dispersion correction was added, which would lower a molecule's energy in the film. Its turning and rattling are treated as harmonic vibrations, which is crude in a wide void. A formation energy counts from the free molecule at rest. The edges are from a 2×2×2 mesh through Γ. Electrons that spread over more than a quarter of the atoms are the band's, and give no value. Atoms' charges and spins, lengths and harmonic wavenumbers are r²SCAN's, the last with all but the defect's own atoms held. A free energy adds the ideal gases, those atoms' modes and an O₂'s spin states, less the chosen O's three modes for each O of the film that those atoms include or replace, and no other change in the film's vibrations or edges. To see whether the glass itself had relaxed, each of r²SCAN's forms was undone and relaxed, which can miss a gain. A form one hop away wasn't, and may include one. It's the end of a hop that was recorded, and others may end lower. In, Ga and Zn count as bonded to O, F or N within 2.65, 2.35 and 2.5 Å, and to Cl within 0.35 more. Two anions are bonded within 2.1 Å, or 2.3 with Cl. A metal's count of O leaves out an added O₂. Its bond to O is broken or made if it passes that length by 0.15 Å on both sides. Coordinates are in Å from the middle of the defect's anions, or from the O that has most of a lone hole, as are a form's distances to the chosen site and to other forms. The film's change leaves out any atom that is added or taken out, with its bonds.", "film's_making": "The film is modelled by 8 cubic, periodic and stoichiometric cells of 180 atoms, with no surface and no hydrogen of their own. A learned potential cooled each from a melt, at 10 K/ps from 1,900 to 700 K, at no pressure. r²SCAN relaxed the cells to zero pressure, though a cube keeps a shear stress of about 1 GPa, and aged them: it put a vacancy (neutral, and +2) or a proton at each O, or a hydride beside each metal atom, relaxed, undid that and relaxed again, and kept any form that was over 0.04 eV lower with no O–O or metal–metal bond. A wider search can still find lower ones. A sputtered or ALD film isn't made so, and its structure may differ.", "known_errors": "At 30 sites of ten such defects in three compositions, r²SCAN's search was repeated with up to twice the starts and other random shakes. Of their 55 forms, 51 kept their energy within 0.05 eV. The other four differed by 0.3 to 0.5 eV (20 to 35% of r²SCAN's mean gap), two each way, so a search can miss a lower form. In cells four times as large, relaxed again in r²SCAN at the lower cutoff and with no new search, 55 formation energies moved by 0.13 eV, and 39 levels by 0.12 (root mean squares; both about 9% of that gap). Those of charged added O, of two holes and of two trapped electrons moved by up to 0.5. At the same structures, 16 r²SCAN levels differed in VASP by 0.04 eV, and 47 formation energies by 0.08 (root mean squares; 3 and 6% of that gap).", "lab_check": "No energy or level of this defect in an amorphous film was compared with a measurement, so those and their trends with composition are unchecked.", "cell": {"atoms": "In24 Ga48 O108", "side_Å": 13.02, "film's_density_g/cm³": 5.82}, "site": "cell 1, site 105, an O that was chosen beside its cell's widest void", "cell's_gap_eV": {"r²SCAN": 1.71, "HSE06": 2.76, "DD-PBE0": 3.79, "HISS": 3.72, "HSE06, relaxed": 2.85}, "charges": [{"charge": "0", "starting_structures": "27", "it_is": "an N₂ molecule", "bonds": ["N–N at 1.094 Å"], "its_anions": [{"atom": "N", "its_metals_(and_how_many_O_each_has)": "In at 2.56 Å (4 O)", "Bader_charge_e": -0.03}, {"atom": "N", "its_metals_(and_how_many_O_each_has)": "none", "Bader_charge_e": -0.09}], "from_the_chosen_site_Å": 2.18, "film's_change": {"furthest_move": "O by 0.42 Å"}, "atoms_within_3.5_Å_xyz": "N 0.27 0.48 0.04; N -0.27 -0.48 -0.04; O 2.45 -0.20 -0.84; O -1.55 1.73 -1.15; O -1.20 -1.30 2.17; Ga 0.13 -2.42 1.49; O 1.69 -1.28 1.96; Ga -2.55 -1.32 0.75; Ga -1.76 0.13 -2.44; In 2.35 1.90 -0.37; O -0.32 2.59 1.61; O -2.75 -0.89 -1.10; O 0.08 -0.15 -3.10; O 1.22 -2.88 -0.01; Ga 1.83 -0.44 -2.53; In -2.24 2.06 0.89; Ga 2.80 -1.76 0.36; O 1.25 2.59 -2.00", "its_own_atoms'_wavenumbers_cm⁻¹": [2371, 296, 276, 251, 180, 143], "formation_energy_eV": {"r²SCAN": 1.5, "HSE06": 1.91, "DD-PBE0": 1.87, "HISS": 1.8, "HSE06, relaxed": 1.9}, "to_add_for_a_free_energy_eV": {"against": "1 bar of N₂", "100 °C": 0.63}}], "note_on_the_runs": "A run of rough relaxations has up to four, with the time of all and the steps of the longest.", "run_times": ["rough r²SCAN relaxations of a search, in our DFT code, 8 runs (180 to 182 atoms): 124 to 1,371 s each on 4 vCPUs (AMD EPYC, Intel Xeon).", "relaxations with a learned potential, and not DFT (182 atoms): 7 s on one shared H100.", "r²SCAN relaxation and single point, in our DFT code (182 atoms): 198 s on 8 vCPUs (AMD EPYC).", "single points in HSE06, DD-PBE0, HISS, with the search for lower states, in our DFT code (182 atoms): 43 s on one H100.", "HSE06 relaxation and single point, in our DFT code (182 atoms): 24 s on one H100.", "r²SCAN force constants by finite differences, in our DFT code, 2 runs (180 to 182 atoms): 458 to 773 s each on 8 vCPUs (AMD EPYC, Intel Xeon).", "the molecule N₂ in each method, with its modes, in our DFT code (2 atoms): 132 s on 8 vCPUs (AMD EPYC).", "rough r²SCAN relaxations of a search, in our DFT code (180 atoms): 9 s on one H200.", "r²SCAN relaxation and single point, in our DFT code (180 atoms): 16 s on one H200.", "single points in HSE06, DD-PBE0, HISS, with the search for lower states, in our DFT code (180 atoms): 53 s on one H200.", "HSE06 relaxation and single point, in our DFT code (180 atoms): 28 s on one H200.", "single points in r²SCAN, HSE06, DD-PBE0, HISS, with the search for lower states, in our DFT code (180 atoms): 131 s on one H200.", "single points in HSE06, with the search for lower states, in our DFT code (180 atoms): 37 s on one H200."]}